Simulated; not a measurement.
{"formula": "Mn4FeCo10Ga5", "space_group": "R-3m", "property": "magnetic ground state among collinear orders", "method": {"name": "r²SCAN", "program": "dft", "known_error": "On metals of V to Ni other than oxides and halides in our tests, it told rightly whether a magnet has a net moment or is an antiferromagnet in 82 of 96, made strong magnets' net moments 14% too large on average, and gave moments to 13 of 22 that have no magnetic order. Its competing phases and elements may have used any of our builds. Put on one zero, their energies agreed within 0.13 meV per atom in nine of ten, but about one magnetic run in fifty ended in another state."}, "notes": ["The moments are spins alone, and a site's is that within a sphere whose radius is about 0.4 of its atom's shortest bond.", "A label such as Mn1 counts that element's sites, in the structure's order.", "Plain r²SCAN's moments in the antiferromagnetic metals that we tested were about right where the measured ones are large, but 1 to 2 μB too high where those are about 2 μB or less. Plain r²SCAN also gives moments, small or large, to many metals that have no magnetic order."], "caution": "Some of these results are doubtful; see the notes after them.", "values": {"magnetic_order": "antiferromagnetic", "kind_of_order_is_decided_in_this_method": false, "net_moment_μB_per_formula_unit": 0.0, "site_moments_μB": {"Mn1": [3.1, -3.1], "Mn2": [3.06, -3.06], "Fe": [2.92, -2.92], "Co1": [1.08, -1.08], "Co2": [1.07, -1.07], "Co3": [0.98, -0.98], "Co4": [1.31, -1.31], "Co5": [1.08, -1.08], "Ga2": [0.08, -0.08], "Ga3": [0.07, -0.07]}, "list_of_orders": [{"order": "parallel spins", "energy_meV_per_magnetic_atom": 0}, {"order": "the ground state's order (spins opposed in none of the Co1–Fe pairs at 2.44 Å, 1/4 of the Co2–Mn1 pairs at 2.46 Å and none of the Co3–Mn1 pairs at 2.46 Å)", "energy_meV_per_magnetic_atom": 5.2}, {"order": "spins opposed in none of the Co1–Fe pairs at 2.44 Å, none of the Co2–Mn1 pairs at 2.46 Å and all of the Co3–Mn1 pairs at 2.46 Å", "energy_meV_per_magnetic_atom": 12.8}, {"order": "spins opposed in all of the Co1–Fe pairs at 2.44 Å, none of the Co2–Mn1 pairs at 2.46 Å and none of the Co3–Mn1 pairs at 2.46 Å", "energy_meV_per_magnetic_atom": 38}]}, "structure": {"cell": {"a": 4.024, "c": 49.353}, "sites": [["Mn", "6c", 0, 0, 0.2012], ["Mn", "6c", 0, 0, 0.3997], ["Fe", "3a", 0, 0, 0], ["Co", "6c", 0, 0, 0.0494], ["Co", "6c", 0, 0, 0.1507], ["Co", "6c", 0, 0, 0.2502], ["Co", "6c", 0, 0, 0.3494], ["Co", "6c", 0, 0, 0.4502], ["Ga", "3b", 0, 0, 0.5], ["Ga", "6c", 0, 0, 0.0996], ["Ga", "6c", 0, 0, 0.2996]], "relaxed_in": "r²SCAN", "starting_structure": "a guess, made by putting other elements into another crystal's structure, and relaxing or resizing it with learned potentials"}, "ground_state": {"method": "r²SCAN", "program": "dft", "energy_above_hull_meV_per_atom": 0}, "notes_on_the_results": {"notes": ["By their coarse meshes of k-points, the list's energies can be several meV off.", "The magnetic order is undecided, since the lowest states are too close to rank with confidence. One of them has a net moment of 23.3 μB per formula unit, and the values are for another. Spins are parallel out to 2.47 Å, and opposed in 1/4 of the Co2–Mn1 pairs at 2.50 Å and in all of the Co2–Co2 pairs at 2.81 Å.", "This is the lowest state found from 48 collinear starts. The list's distances and energies, per Mn or Fe or Co atom, are from rougher runs with fewer k-points, on the structure relaxed from parallel spins. With the two compared states relaxed and with the full k-points, this state lies 0.6 meV per Mn or Fe or Co atom below parallel spins. The list leaves out further states, from +22 up."]}}